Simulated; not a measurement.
{"series": "Adsorption of Cl on H-ended Ge", "what_changes": "the face", "about": "These values are gathered from the members' own records, and the series may have further members that aren't given here. A pair of members is compared in the methods that have both. The methods disagree on it if two put it in opposite orders, each by more than any stated margin, and it's otherwise too close to tell if one is within that margin. Signs are counted likewise. A percentage is null where the mean size is within the margin. Agreement between methods doesn't show that they're right.", "quantities": [{"quantity": "adsorption energy, in eV", "methods_and_checks": ["Plane-wave PAW DFT, with one adsorbate in a periodic slab's cell. A learned potential proposed the poses, r²SCAN+rVV10 relaxed the best, and the other functionals took its lowest structure, which they relaxed again on metals and left as it was elsewhere, so another form may be lower in them. Each value is for the lowest structure found in which the adsorbate stays whole, counted from the clean slab and the free adsorbate, and is negative for binding. A member that reacted in every start, or in effect in its lowest structure, is missing. Reactions weren't searched for and no barrier was calculated, so a member with no remark on a lower product may be only metastable too. Members can also differ in their cell, as each one's coverage shows, and unlike surfaces in their slab's thickness and in how fully they're ended."], "members": [{"member": "Ge(100)-(2×1), with one H on each dimer atom", "note": "0.8 per nm²; Cl bonded to the surface's Ge at 2.45 Å; this state may have a partly filled band, so its energy may depend more than usual on the coverage; its class is unchecked against measurements; its own record has a doubt", "r²SCAN+rVV10": -1.76, "rev-vdW-DF2": -2.01, "RPBE-D3": -1.84, "HSE06-D3": -1.53}, {"member": "Ge(110), with one H on each top Ge atom", "note": "0.7 per nm²; Cl bonded to the surface's Ge at 2.20 Å, with 1 Ge–Ge bond of the slab opened; its class is unchecked against measurements", "r²SCAN+rVV10": -1.67, "rev-vdW-DF2": -1.77, "RPBE-D3": -1.72, "HSE06-D3": -1.61, "ωB97M-V": -1.48}, {"member": "Ge(111), with one H on each top Ge atom", "note": "0.8 per nm²; Cl bonded to the surface's Ge at 2.21 Å, with 1 Ge–Ge bond of the slab opened; the search also met a lower product of a reaction, at -1.62 eV in r²SCAN+rVV10; its class is unchecked against measurements", "r²SCAN+rVV10": -1.43, "rev-vdW-DF2": -1.53, "RPBE-D3": -1.41, "HSE06-D3": -1.38, "ωB97M-V": -1.23}], "agreement": {"margin": 0.05, "all methods": {"on_each_member's_sign": {"agree": 3, "disagree": 0}, "on_each_pair's_order": {"agree": 2, "disagree": 1}}, "rev-vdW-DF2 against r²SCAN+rVV10": {"on_each_member's_sign": {"agree": 3, "disagree": 0}, "on_each_pair's_order": {"agree": 3, "disagree": 0}, "mean_difference": -0.15, "mean_absolute_difference_as_percent_of_the_mean_size": 9.3, "mean_absolute_difference_in_changes_between_members_as_percent_of_their_mean_size": 45.5}, "RPBE-D3 against r²SCAN+rVV10": {"on_each_member's_sign": {"agree": 3, "disagree": 0}, "on_each_pair's_order": {"agree": 3, "disagree": 0}, "mean_difference": -0.0367, "mean_absolute_difference_as_percent_of_the_mean_size": 3.1, "mean_absolute_difference_in_changes_between_members_as_percent_of_their_mean_size": 30.3}, "HSE06-D3 against r²SCAN+rVV10": {"on_each_member's_sign": {"agree": 3, "disagree": 0}, "on_each_pair's_order": {"agree": 2, "disagree": 1}, "mean_difference": 0.113, "mean_absolute_difference_as_percent_of_the_mean_size": 7.0, "mean_absolute_difference_in_changes_between_members_as_percent_of_their_mean_size": 54.5}, "ωB97M-V against r²SCAN+rVV10": {"on_each_member's_sign": {"agree": 2, "disagree": 0}, "on_each_pair's_order": {"agree": 1, "disagree": 0}, "mean_difference": 0.195, "mean_absolute_difference_as_percent_of_the_mean_size": 12.6, "mean_absolute_difference_in_changes_between_members_as_percent_of_their_mean_size": 4.2}}}]}